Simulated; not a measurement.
{"series": "Reactions with PH3 in the gas: protolysis, by its H–PH2, at a precursor's I", "what_changes": "the precursor, which may be a fragment of one or the product of its earlier exchanges, and may never have been made", "about": "These values are gathered from the members' own records, and the series may have further members that aren't given here. A pair of members is compared in the methods that have both. The methods disagree on it if two put it in opposite orders, each by more than any stated margin, and it's otherwise too close to tell if one is within that margin. Signs are counted likewise. A percentage is null where the mean size is within the margin. Agreement between methods doesn't show that they're right.", "quantities": [{"quantity": "the reaction's enthalpy at 298 K, in kJ/mol", "methods_and_checks": ["Single points in def2-TZVPD in PySCF, on ωB97X-D3(BJ) structures (or in a few cases ωB97X-V's) that the learned potential OrbMol-v2 proposed, with harmonic thermal terms. Each is one reaction of free molecules in the gas, which was listed by rule, and the pair may react faster in another way. Against measurements on small molecules, ωB97M-V missed three of our five marks. Its reaction enthalpies are off by 7 kJ/mol on average (8%) in 27 cases with no transition metal, which passed, and by 20 (24%) in 14 with one, which missed. Its 16 rates of abstraction are off threefold on average, which passed. Its 12 other rates are off twentyfold, and their changes between like cases by 106%, which missed. The worst are its only two of transition metals: Ti(NMe2)4 with NH3 is ten million times too slow, for no known reason, and Fe(CO)4 with H2, which changes spin, 20,000 times too fast. Its 20 activation energies are off by 7 kJ/mol (42%), which missed. In that order CCSD(T), which lacks that Ti case, is off by 6%, 16%, elevenfold, eightfold and 21%. Four more cases have no calculated rate. Nearly all the rates are of silanes and germanes, and none is of Mo, W, Ru, Rh or Ir, nor of an exchange between centres, a silylation, an addition to an oxo or a transfer of O."], "members": [{"member": "HfI4 + PH3 → Hf(PH2)I3 + HI", "ωB97M-V": 127.6, "PW6B95-D3(BJ)": 131.4, "PBE0-D3(BJ)": 126.1, "r²SCAN-D4": 127.5}, {"member": "SiH2I2 + PH3 → PH2SiH2I + HI", "ωB97M-V": 54.1, "PW6B95-D3(BJ)": 54.5, "PBE0-D3(BJ)": 50.2, "r²SCAN-D4": 51.5}, {"member": "TaI5 + PH3 → Ta(PH2)I4 + HI", "ωB97M-V": 63.2, "PW6B95-D3(BJ)": 67.7, "PBE0-D3(BJ)": 61.0, "r²SCAN-D4": 63.0}, {"member": "TiI4 + PH3 → Ti(PH2)I3 + HI", "note": "Its own record has doubts.", "ωB97M-V": 103.5, "PBE0-D3(BJ)": 109.1, "r²SCAN-D4": 114.6}], "agreement": {"margin": 4.0, "all methods": {"on_each_member's_sign": {"agree": 4, "disagree": 0}, "on_each_pair's_order": {"agree": 6, "disagree": 0}}, "PBE0-D3(BJ) against ωB97M-V": {"on_each_member's_sign": {"agree": 4, "disagree": 0}, "on_each_pair's_order": {"agree": 6, "disagree": 0}, "mean_difference": -0.5, "mean_absolute_difference_as_percent_of_the_mean_size": 3.8, "mean_absolute_difference_in_changes_between_members_as_percent_of_their_mean_size": 11.2}, "r²SCAN-D4 against ωB97M-V": {"on_each_member's_sign": {"agree": 4, "disagree": 0}, "on_each_pair's_order": {"agree": 6, "disagree": 0}, "mean_difference": 2.05, "mean_absolute_difference_as_percent_of_the_mean_size": 4.0, "mean_absolute_difference_in_changes_between_members_as_percent_of_their_mean_size": 15.8}, "PW6B95-D3(BJ) against ωB97M-V": {"on_each_member's_sign": {"agree": 3, "disagree": 0}, "on_each_pair's_order": {"agree": 3, "disagree": 0}, "mean_difference": 2.9, "mean_absolute_difference_as_percent_of_the_mean_size": 3.6, "mean_absolute_difference_in_changes_between_members_as_percent_of_their_mean_size": 5.6}}}, {"quantity": "the enthalpy of the fastest path's highest saddle over the free reactants at 298 K, in kJ/mol", "methods_and_checks": ["Single points in def2-TZVPD in PySCF, on ωB97X-D3(BJ) structures (or in a few cases ωB97X-V's) that the learned potential OrbMol-v2 proposed, with harmonic thermal terms. Each is one reaction of free molecules in the gas, which was listed by rule, and the pair may react faster in another way. Against measurements on small molecules, ωB97M-V missed three of our five marks. Its reaction enthalpies are off by 7 kJ/mol on average (8%) in 27 cases with no transition metal, which passed, and by 20 (24%) in 14 with one, which missed. Its 16 rates of abstraction are off threefold on average, which passed. Its 12 other rates are off twentyfold, and their changes between like cases by 106%, which missed. The worst are its only two of transition metals: Ti(NMe2)4 with NH3 is ten million times too slow, for no known reason, and Fe(CO)4 with H2, which changes spin, 20,000 times too fast. Its 20 activation energies are off by 7 kJ/mol (42%), which missed. In that order CCSD(T), which lacks that Ti case, is off by 6%, 16%, elevenfold, eightfold and 21%. Four more cases have no calculated rate. Nearly all the rates are of silanes and germanes, and none is of Mo, W, Ru, Rh or Ir, nor of an exchange between centres, a silylation, an addition to an oxo or a transfer of O."], "members": [{"member": "HfI4 + PH3 → Hf(PH2)I3 + HI", "ωB97M-V": 141.3, "PW6B95-D3(BJ)": 129.3, "PBE0-D3(BJ)": 118.5, "r²SCAN-D4": 127.6}, {"member": "SiH2I2 + PH3 → PH2SiH2I + HI", "ωB97M-V": 115.9, "PW6B95-D3(BJ)": 99.0, "PBE0-D3(BJ)": 81.5, "r²SCAN-D4": 81.9}, {"member": "TaI5 + PH3 → Ta(PH2)I4 + HI", "ωB97M-V": 68.6, "PW6B95-D3(BJ)": 56.7, "PBE0-D3(BJ)": 52.2, "r²SCAN-D4": 62.3}, {"member": "TiI4 + PH3 → Ti(PH2)I3 + HI", "note": "Its own record has doubts.", "ωB97M-V": 145.7, "PBE0-D3(BJ)": 122.8, "r²SCAN-D4": 137.0}], "agreement": {"margin": 4.0, "all methods": {"on_each_member's_sign": {"agree": 4, "disagree": 0}, "on_each_pair's_order": {"agree": 6, "disagree": 0}}, "PBE0-D3(BJ) against ωB97M-V": {"on_each_member's_sign": {"agree": 4, "disagree": 0}, "on_each_pair's_order": {"agree": 6, "disagree": 0}, "mean_difference": -24.1, "mean_absolute_difference_as_percent_of_the_mean_size": 20.5, "mean_absolute_difference_in_changes_between_members_as_percent_of_their_mean_size": 21.1}, "r²SCAN-D4 against ωB97M-V": {"on_each_member's_sign": {"agree": 4, "disagree": 0}, "on_each_pair's_order": {"agree": 6, "disagree": 0}, "mean_difference": -15.7, "mean_absolute_difference_as_percent_of_the_mean_size": 13.3, "mean_absolute_difference_in_changes_between_members_as_percent_of_their_mean_size": 34.3}, "PW6B95-D3(BJ) against ωB97M-V": {"on_each_member's_sign": {"agree": 3, "disagree": 0}, "on_each_pair's_order": {"agree": 3, "disagree": 0}, "mean_difference": -13.6, "mean_absolute_difference_as_percent_of_the_mean_size": 12.5, "mean_absolute_difference_in_changes_between_members_as_percent_of_their_mean_size": 6.9}}}]}